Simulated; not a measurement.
{"formula": "Ta3MoMn8", "space_group": "P3m1", "property": "plasma frequency and Fermi velocity", "method": {"name": "r²SCAN", "program": "The DFT code and BoltzTraP2 26.3.1", "known_error": "In our tests on 28 metals, its plasma frequencies missed the measured ones by 13% in the median and were mostly too high, most of all in the magnets Fe and FeSn, at 1.7 and 2.6 times the measured."}, "notes": ["BoltzTraP2 interpolated the bands from 1220 irreducible k-points. The sums over the Fermi surface are at 300 K, without spin–orbit coupling, averaged over magnetic domains. The plasma frequency is Drude's, unscreened. All electrons are taken to have one mean free path λ, which isn't calculated. Correlations that make electrons heavier are left out.", "These are the figures of the magnetic order that is given, and can change much with that order.", "The remaining notes are on the crystal's structure and ground state.", "A non-collinear magnetic order, of which none was calculated, may be lower.", "r²SCAN can give a metal moments that are too large, or that the real one lacks, and can choose the wrong order."], "caution": "The crystal's structure or ground state is in some doubt; see the notes after the results.", "values": {"plasma_frequency_eV": 1.52, "rms_fermi_velocity_1e5_m_per_s": 1.36, "resistivity_times_mean_free_path_1e-16_ohm_m2": 31.6, "lowest_plasma_frequency_eV": 1.37, "highest_plasma_frequency_eV": 1.76, "resistivity_times_mean_free_path_along_best_axis_1e-16_ohm_m2": 24.3, "resistivity_times_mean_free_path_along_worst_axis_1e-16_ohm_m2": 37.2}, "structure": {"cell": {"a": 4.96, "c": 7.961}, "sites": [["Ta", "1a", 0, 0, 0], ["Ta", "1a", 0, 0, 0.3661], ["Ta", "1b", "1/3", "2/3", 0.5076], ["Mo", "1b", "1/3", "2/3", 0.8678], ["Mn", "1c", "2/3", "1/3", 0.4358], ["Mn", "1c", "2/3", "1/3", 0.9352], ["Mn", "3d", 0.4945, 0.5055, 0.185], ["Mn", "3d", 0.8389, 0.1611, 0.6859]], "relaxed_in": "r²SCAN", "starting_structure": "a guess, made by putting other elements into another crystal's structure, and relaxing or resizing it with learned potentials"}, "ground_state": {"method": "r²SCAN", "program": "dft", "energy_above_hull_meV_per_atom": 27, "magnetic_order": "antiferromagnetic"}, "notes_on_the_results": {"notes": ["The plasma frequency is 1.37 eV in the ab plane and 1.76 along c, with a root mean square of 1.52. On their own k-mesh, these sums have 0.68 states per eV and atom at the Fermi level.", "The resistivity times λ is 37.2 × 10⁻¹⁶ Ω m² in the ab plane and 24.3 along c, with a harmonic mean of 31.6.", "The remaining notes are on the crystal's structure and ground state.", "In its magnetic order, a distortion strains the crystal by up to 1.1% and shifts atoms by up to 0.08 Å, which is averaged out in the structure that is given."]}, "run_times": {"this_property": ["r²SCAN single point with band energies, 15 runs (24 atoms, 280 k-points, spin-polarised): from 1.9 min (bands at 70 k-points) to 4.0 min (bands at 244 k-points) on 16 vCPUs (AMD EPYC), summing to 47 min.", "BoltzTraP2, band interpolation and Boltzmann transport, 4 runs (24 atoms, 26 bands): from 7 s (70 irreducible k-points) to 20 s (1,220 irreducible k-points) on 4 vCPUs (AMD EPYC), summing to 44 s.", "Together these used 13 vCPU-hours."]}}